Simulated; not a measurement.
{"series": "Ordered monolayers: R = 1H,1H,2H,2H-perfluorohexyl; bare Cu₂O(111); 3.23 molecules per nm²", "what_changes": "the head", "about": "These values are gathered from the members' own records, and the series may have further members that aren't given here. A pair of members is compared in the methods that have both. The methods disagree on it if two put it in opposite orders, each by more than any stated margin, and it's otherwise too close to tell if one is within that margin. Signs are counted likewise. A percentage is null where the mean size is within the margin. Agreement between methods doesn't show that they're right.", "quantities": [{"quantity": "the energy of the equation, per molecule, in eV", "methods_and_checks": ["Plane-wave PAW DFT in VASP 6.6.1, at 0 K with no vibrations. rev-vdW-DF2 relaxed the structures, and r²SCAN+rVV10, optB88-vdW and BEEF-vdW are single points on those. These calculations missed our marks against measured monolayers, as their changes of work function are off by 69 to 87%, mostly too negative, and their energies are unchecked. A second, harder search of 55 random layers found a packing over 0.1 eV lower for 3 of them, by up to 0.3 eV (16%). It moved their changes of work function, which depend strongly on the packing, by about 0.14 eV (12%) on average, and by up to 1.6 eV."], "members": [{"member": "R–COOH → RCOO* + H*", "note": "Protons moved as it relaxed. In each cell the molecules have given none to the face, where by the equation they give 1. The values are of the relaxed structure. One of the face's Cu has moved by 1.7 Å under the layer, and the values include that change of the face.", "rev-vdW-DF2": -1.91, "r²SCAN+rVV10": -2.12, "optB88-vdW": -2.24, "BEEF-vdW": -1.78}, {"member": "R–PO(OH)₂ → RPO₃H* + H*", "note": "One of the face's Cu has moved by 1.5 Å under the layer, and the values include that change of the face.", "rev-vdW-DF2": -2.6, "r²SCAN+rVV10": -2.88, "optB88-vdW": -3.0, "BEEF-vdW": -2.45}, {"member": "R–SH → RS* + H*", "note": "One of the face's Cu has moved by 1.7 Å under the layer, and the values include that change of the face.", "rev-vdW-DF2": -2.12, "r²SCAN+rVV10": -2.44, "optB88-vdW": -2.42, "BEEF-vdW": -1.94}], "agreement": {"margin": 0.1, "all methods": {"on_each_member's_sign": {"agree": 3, "disagree": 0}, "on_each_pair's_order": {"agree": 3, "disagree": 0}}, "r²SCAN+rVV10 against rev-vdW-DF2": {"on_each_member's_sign": {"agree": 3, "disagree": 0}, "on_each_pair's_order": {"agree": 3, "disagree": 0}, "mean_difference": -0.27, "mean_absolute_difference_as_percent_of_the_mean_size": 12.2, "mean_absolute_difference_in_changes_between_members_as_percent_of_their_mean_size": 15.9}, "optB88-vdW against rev-vdW-DF2": {"on_each_member's_sign": {"agree": 3, "disagree": 0}, "on_each_pair's_order": {"agree": 3, "disagree": 0}, "mean_difference": -0.343, "mean_absolute_difference_as_percent_of_the_mean_size": 15.5, "mean_absolute_difference_in_changes_between_members_as_percent_of_their_mean_size": 14.5}, "BEEF-vdW against rev-vdW-DF2": {"on_each_member's_sign": {"agree": 3, "disagree": 0}, "on_each_pair's_order": {"agree": 3, "disagree": 0}, "mean_difference": 0.153, "mean_absolute_difference_as_percent_of_the_mean_size": 6.9, "mean_absolute_difference_in_changes_between_members_as_percent_of_their_mean_size": 7.2}}}, {"quantity": "the change of work function, in eV", "methods_and_checks": ["Plane-wave PAW DFT in VASP 6.6.1, at 0 K with no vibrations. rev-vdW-DF2 relaxed the structures, and r²SCAN+rVV10, optB88-vdW and BEEF-vdW are single points on those. These calculations missed our marks against measured monolayers, as their changes of work function are off by 69 to 87%, mostly too negative, and their energies are unchecked. A second, harder search of 55 random layers found a packing over 0.1 eV lower for 3 of them, by up to 0.3 eV (16%). It moved their changes of work function, which depend strongly on the packing, by about 0.14 eV (12%) on average, and by up to 1.6 eV."], "members": [{"member": "R–COOH → RCOO* + H*", "note": "Protons moved as it relaxed. In each cell the molecules have given none to the face, where by the equation they give 1. The values are of the relaxed structure. One of the face's Cu has moved by 1.7 Å under the layer, and the values include that change of the face.", "rev-vdW-DF2": 0.36, "r²SCAN+rVV10": 0.33, "optB88-vdW": 0.37, "BEEF-vdW": 0.47}, {"member": "R–PO(OH)₂ → RPO₃H* + H*", "note": "One of the face's Cu has moved by 1.5 Å under the layer, and the values include that change of the face.", "rev-vdW-DF2": 0.72, "r²SCAN+rVV10": 0.75, "optB88-vdW": 0.74, "BEEF-vdW": 0.87}, {"member": "R–SH → RS* + H*", "note": "One of the face's Cu has moved by 1.7 Å under the layer, and the values include that change of the face.", "rev-vdW-DF2": -0.52, "r²SCAN+rVV10": -0.49, "optB88-vdW": -0.52, "BEEF-vdW": -0.4}], "agreement": {"margin": 0.3, "all methods": {"on_each_member's_sign": {"agree": 3, "disagree": 0}, "on_each_pair's_order": {"agree": 3, "disagree": 0}}, "r²SCAN+rVV10 against rev-vdW-DF2": {"on_each_member's_sign": {"agree": 3, "disagree": 0}, "on_each_pair's_order": {"agree": 3, "disagree": 0}, "mean_difference": 0.01, "mean_absolute_difference_as_percent_of_the_mean_size": 5.6, "mean_absolute_difference_in_changes_between_members_as_percent_of_their_mean_size": 4.8}, "optB88-vdW against rev-vdW-DF2": {"on_each_member's_sign": {"agree": 3, "disagree": 0}, "on_each_pair's_order": {"agree": 3, "disagree": 0}, "mean_difference": 0.01, "mean_absolute_difference_as_percent_of_the_mean_size": 1.9, "mean_absolute_difference_in_changes_between_members_as_percent_of_their_mean_size": 1.6}, "BEEF-vdW against rev-vdW-DF2": {"on_each_member's_sign": {"agree": 3, "disagree": 0}, "on_each_pair's_order": {"agree": 3, "disagree": 0}, "mean_difference": 0.127, "mean_absolute_difference_as_percent_of_the_mean_size": 23.8, "mean_absolute_difference_in_changes_between_members_as_percent_of_their_mean_size": 3.2}}}]}